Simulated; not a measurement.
{"material": "Pmc2₁ AlInN₂(010) [wurtzite (10-10)] on P4₂/mnm MnF₂(110)", "family": "junctions of semiconductors and insulators", "design": {"substrate": "MnF2", "film": "AlInN2", "fit": 1}, "method": "One abrupt interface between two stoichiometric slabs in vacuum, at 0 K, with the film strained to the substrate. Indices are on the axes of each space group's standard setting. Each crystal was relaxed beforehand in r²SCAN+rVV10 in VASP. The learned potential PET-MAD ranked its faces and endings, and with D3 chose the arrangement, and but for magnetic metals and some other magnets set the film's thinning and inner displacements and each slab's far face, which DFT holds as they are. r²SCAN+rVV10 in our DFT code (PAW, 480 eV, dipole correction) relaxed up to 6 Å on each side of the interface, and the same atoms of each slab alone, for up to three pairs of endings. The values are those of the pair with the highest work of separation less the cost of its two cuts, which is the potential's less what the bare slabs gain in DFT. Band edges are those of the unstrained bulk crystals in HSE06, plus any spin–orbit shift from r²SCAN in VASP, lined up by the atoms' potentials in each slab's middle, and followed to the interface along any field there.", "check_against_measurements": {"summary": "The valence offsets were compared with published measurements on 103 pairs, whatever face was measured, and the conduction offsets on 40, many of them derived from measured gaps. They were 0.91 and 0.93 eV off (root mean square). Half of the valence offsets were within 0.38 eV, but 19 missed by over 1 eV, and the worst by 3.9 eV. Sorted afterwards, those with a face that is said to be made neutral by a partly filled plane, or with a warning of a field, did no better than predicting no change, and those with a gap of over 6 eV were about 1.2 eV off. The work and the dipole are unchecked. About a fifth of the library was added after this comparison: most of its magnets, ordered alloys and semimetals, every crystal of over 24 atoms, and those with Pr, Nd or a noble gas.", "properties": {"valence offset": {"bar": "missed, with a mean error in a change of 0.92 eV, against a bar of 0.35 and 1.76 for predicting no change", "least_change_taken_as_resolved": "0.95 eV"}, "conduction offset": {"bar": "missed, with a mean error in a change of 0.70 eV, against a bar of 0.35 and 1.42 for predicting no change", "least_change_taken_as_resolved": "0.95 eV"}}}, "warnings": ["HSE06 can miss a magnet's gap by over 1 eV. It makes those of iron(III)'s and chromium(III)'s oxides too wide, and those of manganese(II)'s compounds too narrow.", "Under this face, AlInN₂'s ordered cell has planes with unlike shares of In and Al, where a random alloy's are alike. So its bare levels and the values belong to this ordering and ending, and needn't be the alloy's.", "AlInN₂ is a small ordered cell, which stands for a crystal whose mixed atoms are usually disordered. Its gap and band edges may differ from a random one's by a few tenths of an eV.", "Nothing tests how far the two crystals would react in time, or whether this interface could be grown. Other faces, endings or oxygen contents can give very different values."], "substrate": {"formula": "MnF2", "space_group": "P4_2/mnm", "lattice_lengths_A": [4.835, 4.835, 3.29], "face": "(110)", "cells_in_the_ending": 1, "outer_planes_before_relaxing": "F, Mn₂F₂ at 1.3 Å, F at 2.7 Å", "on_the_relaxed_bare_face": "each element's outermost atom lies at a depth of 0.0 Å for F and 1.2 Å for Mn", "space_group_note": "The group is that without the spins. The cell was relaxed in a magnetic order of lower symmetry.", "hse06_gap_eV": 4.82, "r2scan_rvv10_gap_without_spin_orbit_coupling_eV": 2.88, "spin_orbit_coupling_included": false, "bare_ionisation_energy_eV": 7.58, "bare_electron_affinity_eV": 2.76}, "film": {"formula": "AlInN2", "space_group": "Pmc2_1", "lattice_lengths_A": [3.288, 5.762, 5.368], "face": "(010)", "cells_in_the_ending": 1, "outer_planes_before_relaxing": "InN, AlN at 1.0 Å, AlN at 2.7 Å", "on_the_relaxed_bare_face": "each element's outermost atom lies at a depth of 0.0 Å for N, 0.1 Å for In and 0.8 Å for Al", "note": "The lattice lengths are the unstrained crystal's, and the bare levels the strained film's.", "hse06_gap_eV": 2.51, "r2scan_rvv10_gap_without_spin_orbit_coupling_eV": 1.75, "spin_orbit_coupling_included": true, "bare_ionisation_energy_eV": 5.79, "bare_electron_affinity_eV": 3.28}, "fit": "4 cells of AlInN₂(010) on 3 of MnF₂(110), with [100] along [001], in 67.5 Å² and 236 atoms; the film is strained by +0.1% and −4.5% in the plane and +1.9% along its normal", "values": {"valence_offset_eV": 0.58, "conduction_offset_eV": -1.72, "work_of_separation_J_per_m2": 0.91, "shortest_distance_across_A": 2.11, "interface_dipole_eV": -1.2, "alignment": "straddling (type I), with the lower conduction edge in AlInN₂ and the higher valence edge in AlInN₂"}, "standard_errors": {}, "definitions": {"valence_offset_eV": "The film's valence edge less the substrate's.", "conduction_offset_eV": "The film's conduction edge less the substrate's.", "work_of_separation_J_per_m2": "The energy to part the interface into two relaxed slabs, with the film still strained.", "shortest_distance_across_A": "The shortest distance between an atom of the substrate and one of the film.", "interface_dipole_eV": "How far joining raises the film's levels against the substrate's, from where a common vacuum level puts them."}, "search": ["the learned potential PET-MAD, with D3's dispersion, relaxed 32 placings, and has a work of separation of 0.74 J/m² for this one", "MnF₂ ends, before relaxing and in one cell of its face, in F, Mn₂F₂ at 1.3 Å, F at 2.7 Å", "AlInN₂ ends, before relaxing and in one cell of its face, in InN, AlN at 1.0 Å, AlN at 2.7 Å", "AlInN₂'s indices are on its ordered cell's axes, and its (010) is the (10-10) face of its parent wurtzite", "the potential has no spin, and was given Zn in place of Mn", "in the search, magnetic MnF₂ kept its bulk's structure throughout"], "other_endings": [], "bonding": "shortest distance across 2.11 Å (In–F, the film's atom first); contacts within 1.17 times their covalent radii and 0.7 Å of both atoms' shortest: In–F 4.4 per nm² at 2.11–2.20 Å, N–Mn 3.0 per nm² at 2.18–2.19 Å, In–Mn 1.5 per nm² at 3.27 Å", "magnetism": ["bulk MnF₂ is antiferromagnetic, with 4.6 µB on Mn, which came lowest from 7 collinear starts in VASP's r²SCAN before it was relaxed, by 15 meV for each magnetic atom; longer and non-collinear orders weren't tried, and the real crystal's may differ", "in our DFT code's spheres, which differ from VASP's, its magnetic atoms nearest the interface have 4.1 to 4.2 µB on Mn, against 4.1 µB on Mn at the bare face; inside the slab they have 4.2 µB on Mn", "MnF₂'s cells are counted as magnetic ones, and its slab's moments needn't cancel", "with spins started as in the bulk, the joined cell has 0.0 µB, and its parts 0.0"], "moments_of_the_structures_atoms_bohr_magnetons": [-0.08, 4.18, -4.19, 0.03, 0.03, -0.02, -0.02, 4.2, -4.2, 0.03, 0.03, -0.03, -0.03, 4.2, -4.2, 0.03, 0.03, -0.03, -0.03, 4.2, -4.2, 0.03, 0.03, -0.02, -0.01, 4.16, -4.2, 0.04, 0.02, -0.07, -0.03, 4.18, -4.19, 0.04, 0.04, -0.06, -0.08, 4.18, -4.19, 0.03, 0.03, -0.02, -0.02, 4.2, -4.2, 0.03, 0.03, -0.03, -0.03, 4.2, -4.2, 0.03, 0.03, -0.03, -0.03, 4.2, -4.2, 0.03, 0.03, -0.03, -0.03, 4.21, -4.18, 0.02, 0.04, -0.0, -0.03, 4.08, -4.22, 0.03, 0.04, -0.05, -0.08, 4.18, -4.19, 0.03, 0.03, -0.02, -0.02, 4.2, -4.2, 0.03, 0.03, -0.03, -0.03, 4.2, -4.2, 0.03, 0.03, -0.03, -0.03, 4.2, -4.2, 0.03, 0.03, -0.02, -0.01, 4.11, -4.2, 0.03, 0.03, -0.07, -0.04, 4.16, -4.11, 0.02, 0.02, -0.05, 0.0, -0.0, 0.0, 0.0, -0.0, -0.0, 0.0, -0.0, 0.0, 0.0, -0.0, 0.0, -0.0, 0.0, 0.0, -0.0, 0.0, 0.0, -0.0, 0.0, -0.0, 0.0, 0.0, -0.0, 0.0, 0.0, -0.0, 0.0, 0.0, 0.0, 0.03, 0.0, -0.0, -0.0, -0.0, 0.0, -0.0, -0.0, 0.0, 0.0, -0.0, 0.0, -0.0, 0.0, -0.0, 0.0, 0.0, -0.0, 0.0, 0.0, -0.0, 0.0, -0.0, 0.0, 0.0, -0.0, 0.0, 0.0, -0.0, 0.0, -0.0, -0.0, 0.04, -0.0, 0.0, -0.0, 0.0, -0.0, -0.0, 0.0, 0.0, 0.0, -0.0, 0.0, -0.0, 0.0, 0.0, 0.0, 0.0, -0.0, 0.0, 0.0, -0.0, 0.0, 0.0, 0.0, 0.0, -0.0, 0.0, 0.0, 0.0, 0.0, 0.0, 0.0, 0.01, -0.0, 0.0, -0.0, -0.0, 0.0, -0.0, -0.0, 0.0, -0.0, -0.0, 0.0, -0.0, 0.0, -0.0, 0.0, 0.0, -0.0, 0.0, 0.0, -0.0, 0.0, -0.0, 0.0, 0.0, -0.0, 0.0, 0.0, -0.0, 0.0, 0.0, 0.0, 0.02, 0.0], "structure": {"cell_A": [[3.29, 0.0, 0.0], [0.0, 20.515, 0.0], [0.0, 0.0, 56.0]], "symbols": "F Mn Mn F F F F Mn Mn F F F F Mn Mn F F F F Mn Mn F F F F Mn Mn F F F F Mn Mn F F F F Mn Mn F F F F Mn Mn F F F F Mn Mn F F F F Mn Mn F F F F Mn Mn F F F F Mn Mn F F F F Mn Mn F F F F Mn Mn F F F F Mn Mn F F F F Mn Mn F F F F Mn Mn F F F F Mn Mn F F F In N Al N N Al N In In N Al N N Al N In In N Al N N Al N In In N Al N N Al N In In N Al N N Al N In In N Al N N Al N In In N Al N N Al N In In N Al N N Al N In In N Al N N Al N In In N Al N N Al N In In N Al N N Al N In In N Al N N Al N In In N Al N N Al N In In N Al N N Al N In In N Al N N Al N In In N Al N N Al N In", "substrate_atoms": 108, "positions_from_the_learned_potential_A": [[0.0, 0.0, 6.52], [0.0, 3.42, 7.86], [1.64, 0.0, 7.86], [1.64, 2.08, 7.86], [1.64, 4.76, 7.86], [0.0, 0.0, 9.2], [0.0, 3.42, 9.94], [0.0, 0.0, 11.28], [1.64, 3.42, 11.28], [1.64, 5.5, 11.28], [1.64, 1.34, 11.28], [0.0, 3.42, 12.62], [0.0, 0.0, 13.36], [0.0, 3.42, 14.7], [1.64, 0.0, 14.7], [1.64, 2.08, 14.7], [1.64, 4.76, 14.7], [0.0, 0.0, 16.04], [0.0, 3.42, 16.78], [0.0, 0.0, 18.12], [1.64, 3.42, 18.12], [1.64, 5.5, 18.12], [1.64, 1.34, 18.12], [0.0, 3.42, 19.46], [0.0, 0.0, 20.2], [0.0, 3.42, 21.54], [1.64, 0.0, 21.54], [1.64, 2.08, 21.54], [1.64, 4.76, 21.54], [0.0, 0.0, 22.88], [0.0, 3.42, 23.62], [0.0, 0.0, 24.96], [1.64, 3.42, 24.96], [1.64, 5.5, 24.96], [1.64, 1.34, 24.96], [0.0, 3.42, 26.3], [0.0, 6.84, 6.52], [0.0, 10.26, 7.86], [1.64, 6.84, 7.86], [1.64, 8.92, 7.86], [1.64, 11.6, 7.86], [0.0, 6.84, 9.2], [0.0, 10.26, 9.94], [0.0, 6.84, 11.28], [1.64, 10.26, 11.28], [1.64, 12.34, 11.28], [1.64, 8.18, 11.28], [0.0, 10.26, 12.62], [0.0, 6.84, 13.36], [0.0, 10.26, 14.7], [1.64, 6.84, 14.7], [1.64, 8.92, 14.7], [1.64, 11.6, 14.7], [0.0, 6.84, 16.04], [0.0, 10.26, 16.78], [0.0, 6.84, 18.12], [1.64, 10.26, 18.12], [1.64, 12.34, 18.12], [1.64, 8.18, 18.12], [0.0, 10.26, 19.46], [0.0, 6.84, 20.2], [0.0, 10.26, 21.54], [1.64, 6.84, 21.54], [1.64, 8.92, 21.54], [1.64, 11.6, 21.54], [0.0, 6.84, 22.88], [0.0, 10.26, 23.62], [0.0, 6.84, 24.96], [1.64, 10.26, 24.96], [1.64, 12.34, 24.96], [1.64, 8.18, 24.96], [0.0, 10.26, 26.3], [0.0, 13.68, 6.52], [0.0, 17.1, 7.86], [1.64, 13.68, 7.86], [1.64, 15.76, 7.86], [1.64, 18.44, 7.86], [0.0, 13.68, 9.2], [0.0, 17.1, 9.94], [0.0, 13.68, 11.28], [1.64, 17.1, 11.28], [1.64, 19.17, 11.28], [1.64, 15.02, 11.28], [0.0, 17.1, 12.62], [0.0, 13.68, 13.36], [0.0, 17.1, 14.7], [1.64, 13.68, 14.7], [1.64, 15.76, 14.7], [1.64, 18.44, 14.7], [0.0, 13.68, 16.04], [0.0, 17.1, 16.78], [0.0, 13.68, 18.12], [1.64, 17.1, 18.12], [1.64, 19.17, 18.12], [1.64, 15.02, 18.12], [0.0, 17.1, 19.46], [0.0, 13.68, 20.2], [0.0, 17.1, 21.54], [1.64, 13.68, 21.54], [1.64, 15.76, 21.54], [1.64, 18.44, 21.54], [0.0, 13.68, 22.88], [0.0, 17.1, 23.62], [0.0, 13.68, 24.96], [1.64, 17.1, 24.96], [1.64, 19.17, 24.96], [1.64, 15.02, 24.96], [0.0, 17.1, 26.3], [0.07, 9.77, 49.41], [0.07, 11.82, 49.48], [1.72, 12.23, 48.65], [1.72, 14.08, 48.42], [1.72, 11.53, 46.88], [1.72, 9.69, 46.68], [0.07, 14.35, 45.83], [0.07, 12.2, 45.75], [0.07, 9.64, 43.72], [0.07, 11.8, 43.62], [1.72, 12.25, 42.73], [1.72, 14.1, 42.58], [1.72, 11.54, 41.01], [1.72, 9.69, 40.86], [0.07, 14.36, 39.98], [0.07, 12.21, 39.88], [0.07, 9.64, 37.85], [0.07, 11.8, 37.75], [1.72, 12.25, 36.86], [1.72, 14.1, 36.71], [1.72, 11.54, 35.14], [1.72, 9.69, 34.99], [0.07, 14.36, 34.11], [0.07, 12.21, 34.01], [0.08, 9.72, 32.03], [0.07, 11.85, 31.85], [1.72, 12.23, 30.91], [1.71, 14.08, 30.7], [1.71, 11.34, 29.23], [1.72, 9.45, 29.16], [0.06, 14.14, 28.02], [0.07, 12.04, 28.12], [0.07, 4.64, 49.41], [0.07, 6.69, 49.48], [1.72, 7.1, 48.65], [1.72, 8.95, 48.42], [1.72, 6.4, 46.88], [1.72, 4.56, 46.68], [0.07, 9.22, 45.83], [0.07, 7.07, 45.75], [0.07, 4.51, 43.72], [0.07, 6.67, 43.62], [1.72, 7.12, 42.73], [1.72, 8.98, 42.58], [1.72, 6.41, 41.01], [1.72, 4.56, 40.86], [0.07, 9.23, 39.98], [0.07, 7.08, 39.88], [0.07, 4.51, 37.85], [0.07, 6.67, 37.75], [1.72, 7.12, 36.86], [1.72, 8.98, 36.71], [1.72, 6.41, 35.14], [1.72, 4.56, 34.99], [0.07, 9.23, 34.11], [0.07, 7.08, 34.01], [0.08, 4.54, 32.05], [0.08, 6.68, 31.96], [1.73, 7.19, 31.15], [1.72, 9.01, 31.0], [1.73, 6.47, 29.5], [1.73, 4.67, 29.39], [0.08, 8.91, 28.48], [0.08, 6.84, 28.27], [0.07, 20.02, 49.41], [0.07, 1.56, 49.48], [1.72, 1.97, 48.65], [1.72, 3.82, 48.42], [1.72, 1.27, 46.88], [1.72, 19.94, 46.68], [0.07, 4.09, 45.83], [0.07, 1.94, 45.75], [0.07, 19.9, 43.72], [0.07, 1.54, 43.62], [1.72, 2.0, 42.73], [1.72, 3.85, 42.58], [1.72, 1.28, 41.01], [1.72, 19.95, 40.86], [0.07, 4.1, 39.98], [0.07, 1.95, 39.88], [0.07, 19.9, 37.85], [0.07, 1.54, 37.75], [1.72, 2.0, 36.86], [1.72, 3.85, 36.71], [1.72, 1.28, 35.14], [1.72, 19.95, 34.99], [0.07, 4.1, 34.11], [0.07, 1.95, 34.01], [0.07, 19.82, 31.92], [0.08, 1.46, 31.88], [1.72, 1.96, 31.05], [1.73, 3.8, 31.02], [1.72, 1.43, 29.22], [1.72, 20.09, 28.96], [0.09, 4.4, 28.6], [0.07, 2.34, 28.28], [0.07, 14.9, 49.41], [0.07, 16.95, 49.48], [1.72, 17.36, 48.65], [1.72, 19.2, 48.42], [1.72, 16.66, 46.88], [1.72, 14.81, 46.68], [0.07, 19.48, 45.83], [0.07, 17.32, 45.75], [0.07, 14.77, 43.72], [0.07, 16.93, 43.62], [1.72, 17.38, 42.73], [1.72, 19.23, 42.58], [1.72, 16.67, 41.01], [1.72, 14.82, 40.86], [0.07, 19.49, 39.98], [0.07, 17.34, 39.88], [0.07, 14.77, 37.85], [0.07, 16.93, 37.75], [1.72, 17.38, 36.86], [1.72, 19.23, 36.71], [1.72, 16.67, 35.14], [1.72, 14.82, 34.99], [0.07, 19.49, 34.11], [0.07, 17.34, 34.01], [0.07, 14.72, 31.89], [0.07, 16.91, 31.86], [1.72, 17.33, 30.94], [1.72, 19.21, 30.71], [1.71, 16.59, 29.19], [1.71, 14.7, 28.85], [0.07, 19.69, 28.13], [0.07, 17.61, 28.34]], "relaxed_positions_A": [[0.0, 0.0, 6.52], [0.0, 3.42, 7.86], [1.64, 0.0, 7.86], [1.64, 2.08, 7.86], [1.64, 4.76, 7.86], [0.0, 0.0, 9.2], [0.0, 3.42, 9.94], [0.0, 0.0, 11.28], [1.64, 3.42, 11.28], [1.64, 5.5, 11.28], [1.64, 1.34, 11.28], [0.0, 3.42, 12.62], [0.0, 0.0, 13.36], [0.0, 3.42, 14.7], [1.64, 0.0, 14.7], [1.64, 2.08, 14.7], [1.64, 4.76, 14.7], [0.0, 0.0, 16.04], [0.0, 3.42, 16.78], [0.0, 0.0, 18.12], [1.64, 3.42, 18.12], [1.64, 5.5, 18.12], [1.64, 1.34, 18.12], [0.0, 3.42, 19.46], [0.0, 0.0, 20.2], [0.01, 3.4, 21.5], [1.65, -0.01, 21.69], [1.65, 2.11, 21.59], [1.65, 4.78, 21.55], [0.01, 0.03, 22.99], [0.0, 3.44, 23.6], [0.02, -0.29, 25.83], [1.65, 3.18, 24.86], [1.65, 5.5, 25.08], [1.65, 1.03, 25.5], [0.0, 2.87, 26.08], [0.0, 6.84, 6.52], [0.0, 10.26, 7.86], [1.64, 6.84, 7.86], [1.64, 8.92, 7.86], [1.64, 11.6, 7.86], [0.0, 6.84, 9.2], [0.0, 10.26, 9.94], [0.0, 6.84, 11.28], [1.64, 10.26, 11.28], [1.64, 12.34, 11.28], [1.64, 8.18, 11.28], [0.0, 10.26, 12.62], [0.0, 6.84, 13.36], [0.0, 10.26, 14.7], [1.64, 6.84, 14.7], [1.64, 8.92, 14.7], [1.64, 11.6, 14.7], [0.0, 6.84, 16.04], [0.0, 10.26, 16.78], [0.0, 6.84, 18.12], [1.64, 10.26, 18.12], [1.64, 12.34, 18.12], [1.64, 8.18, 18.12], [0.0, 10.26, 19.46], [0.0, 6.84, 20.2], [0.0, 10.28, 21.55], [1.65, 6.84, 21.52], [1.64, 8.9, 21.57], [1.65, 11.57, 21.6], [0.0, 6.83, 22.92], [0.01, 10.23, 23.68], [0.01, 6.84, 24.94], [1.65, 10.46, 24.98], [1.66, 12.59, 25.37], [1.65, 8.17, 25.07], [0.01, 10.83, 26.23], [0.0, 13.68, 6.52], [0.0, 17.1, 7.86], [1.64, 13.68, 7.86], [1.64, 15.76, 7.86], [1.64, 18.44, 7.86], [0.0, 13.68, 9.2], [0.0, 17.1, 9.94], [0.0, 13.68, 11.28], [1.64, 17.1, 11.28], [1.64, 19.17, 11.28], [1.64, 15.02, 11.28], [0.0, 17.1, 12.62], [0.0, 13.68, 13.36], [0.0, 17.1, 14.7], [1.64, 13.68, 14.7], [1.64, 15.76, 14.7], [1.64, 18.44, 14.7], [0.0, 13.68, 16.04], [0.0, 17.1, 16.78], [0.0, 13.68, 18.12], [1.64, 17.1, 18.12], [1.64, 19.17, 18.12], [1.64, 15.02, 18.12], [0.0, 17.1, 19.46], [0.0, 13.68, 20.2], [0.0, 17.1, 21.46], [1.65, 13.69, 21.69], [1.65, 15.77, 21.56], [1.65, 18.43, 21.56], [0.01, 13.65, 22.99], [0.01, 17.13, 23.51], [0.02, 13.96, 25.68], [1.66, 17.07, 24.72], [1.67, 19.04, 25.22], [1.67, 15.08, 25.03], [0.02, 16.93, 26.13], [0.07, 9.77, 49.31], [0.07, 11.82, 49.38], [1.71, 12.23, 48.55], [1.71, 14.08, 48.32], [1.71, 11.53, 46.78], [1.71, 9.69, 46.58], [0.07, 14.35, 45.74], [0.07, 12.2, 45.65], [0.07, 9.65, 43.62], [0.07, 11.8, 43.52], [1.71, 12.26, 42.63], [1.71, 14.11, 42.48], [1.71, 11.54, 40.92], [1.71, 9.69, 40.77], [0.07, 14.36, 39.88], [0.07, 12.21, 39.78], [0.07, 9.65, 37.75], [0.07, 11.8, 37.65], [1.71, 12.26, 36.76], [1.71, 14.11, 36.61], [1.71, 11.54, 35.05], [1.71, 9.69, 34.9], [0.07, 14.36, 34.01], [0.07, 12.21, 33.91], [0.07, 9.71, 31.92], [0.06, 11.87, 31.78], [1.71, 12.25, 30.86], [1.71, 14.1, 30.6], [1.71, 11.39, 29.2], [1.72, 9.5, 29.06], [0.05, 14.15, 27.86], [0.07, 12.01, 28.09], [0.07, 4.64, 49.31], [0.07, 6.69, 49.38], [1.71, 7.1, 48.55], [1.71, 8.95, 48.32], [1.71, 6.4, 46.78], [1.71, 4.56, 46.58], [0.07, 9.22, 45.74], [0.07, 7.07, 45.65], [0.07, 4.52, 43.62], [0.07, 6.67, 43.52], [1.71, 7.13, 42.63], [1.71, 8.98, 42.48], [1.71, 6.41, 40.92], [1.71, 4.56, 40.77], [0.07, 9.23, 39.88], [0.07, 7.08, 39.78], [0.07, 4.52, 37.75], [0.07, 6.67, 37.65], [1.71, 7.13, 36.76], [1.71, 8.98, 36.61], [1.71, 6.41, 35.05], [1.71, 4.56, 34.9], [0.07, 9.23, 34.01], [0.07, 7.08, 33.91], [0.07, 4.53, 31.91], [0.07, 6.67, 31.85], [1.72, 7.18, 31.04], [1.72, 9.01, 30.88], [1.72, 6.48, 29.38], [1.72, 4.67, 29.19], [0.07, 9.06, 28.29], [0.07, 6.98, 28.21], [0.07, 20.03, 49.31], [0.07, 1.56, 49.38], [1.71, 1.97, 48.55], [1.71, 3.82, 48.32], [1.71, 1.27, 46.78], [1.71, 19.94, 46.58], [0.07, 4.09, 45.74], [0.07, 1.94, 45.65], [0.07, 19.9, 43.62], [0.07, 1.54, 43.52], [1.71, 2.0, 42.63], [1.71, 3.85, 42.48], [1.71, 1.28, 40.92], [1.71, 19.95, 40.77], [0.07, 4.1, 39.88], [0.07, 1.95, 39.78], [0.07, 19.9, 37.75], [0.07, 1.54, 37.65], [1.71, 2.0, 36.76], [1.71, 3.85, 36.61], [1.71, 1.28, 35.05], [1.71, 19.95, 34.9], [0.07, 4.1, 34.01], [0.07, 1.95, 33.91], [0.06, 19.82, 31.82], [0.07, 1.46, 31.78], [1.71, 1.96, 30.94], [1.72, 3.8, 30.85], [1.71, 1.37, 29.12], [1.7, 20.05, 28.86], [0.07, 4.4, 28.36], [0.06, 2.33, 28.21], [0.07, 14.9, 49.31], [0.07, 16.95, 49.38], [1.71, 17.36, 48.55], [1.71, 19.21, 48.32], [1.71, 16.66, 46.78], [1.71, 14.82, 46.58], [0.07, 19.48, 45.74], [0.07, 17.33, 45.65], [0.07, 14.77, 43.62], [0.07, 16.93, 43.52], [1.71, 17.38, 42.63], [1.71, 19.24, 42.48], [1.71, 16.67, 40.92], [1.71, 14.82, 40.77], [0.07, 19.49, 39.88], [0.07, 17.34, 39.78], [0.07, 14.77, 37.75], [0.07, 16.93, 37.65], [1.71, 17.38, 36.76], [1.71, 19.24, 36.61], [1.71, 16.67, 35.05], [1.71, 14.82, 34.9], [0.07, 19.49, 34.01], [0.07, 17.34, 33.91], [0.06, 14.72, 31.81], [0.06, 16.92, 31.74], [1.7, 17.33, 30.82], [1.71, 19.19, 30.58], [1.7, 16.58, 29.06], [1.7, 14.69, 28.77], [0.06, 19.64, 27.93], [0.06, 17.53, 28.15]], "largest_force_eV_per_A": 0.064}, "run_times": ["structure search with the learned potential PET-MAD and D3 (236 atoms): 477 s on 16 vCPUs (AMD EPYC).", "r²SCAN+rVV10 potentials and edges of a bulk crystal in our DFT code, 2 runs (6 to 8 atoms): 5 to 6 s each on 16 vCPUs (AMD EPYC).", "HSE06 band edges of a bulk crystal in our DFT code, 2 runs (6 to 8 atoms): 9 to 20 s each on 16 vCPUs (AMD EPYC, Intel Xeon).", "r²SCAN+rVV10 relaxation of a slab in our DFT code (236 atoms): 3,684 s on 60 vCPUs (Intel Xeon).", "r²SCAN+rVV10 single point of a slab in our DFT code (236 atoms): 561 s on 60 vCPUs (Intel Xeon).", "r²SCAN+rVV10 relaxation of a slab in our DFT code, 2 runs (108 to 128 atoms): 228 to 973 s each on 16 vCPUs (Intel Xeon).", "r²SCAN+rVV10 single point of a slab in our DFT code, 2 runs (108 to 128 atoms): 83 to 231 s each on 16 vCPUs (Intel Xeon)."]}